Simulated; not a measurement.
{"title": "Ordered monolayers of R–PO(OH)₂ (R = pentafluorophenyl) on bare TiN(100)", "method": "Plane-wave PAW DFT in VASP 6.6.1, at 0 K with no vibrations. rev-vdW-DF2 relaxed the structures, and r²SCAN+rVV10, optB88-vdW and BEEF-vdW are single points on those. The three vdW-DFs use VASP's recommended PAW datasets at 500 eV, and r²SCAN+rVV10 harder ones at 600 eV. The single points have real-space projectors, a dipole correction and on a metal a finer mesh of k-points than the relaxations. Smearing is Gaussian, of 0.15 eV on a metal and otherwise 0.03, and energies are extrapolated to none. At each density, rigid molecules with extended chains were packed from random starts, the learned potential PET-MAD-S with D3 relaxed and varied the best of those, and DFT relaxed the lowest few. The free molecule is the lowest of up to four conformers, with its chain extended. A second search on the potential began from the lowest arrangements of the heads and their protons that it had found with ethyl tails. Further searches started with a ring lying flat on the face, and at each density also with an upright molecule beside it. That one had to stay bound to the face.", "known_errors": "This kind of calculation missed our marks against measured monolayers, each of which was compared at its measured density, or else at the one with the lowest energy per molecule. For 33 layers the change of work function was off by 0.5 to 0.6 eV (69 to 87%, by the functional), mostly too negative, which is about as poor as guessing one value. Only 8 of those were measured from a clean face, and there rev-vdW-DF2 was off by 0.4 eV (56%). The tilts of 22 were off by 23° (109%), mostly too large. The thicknesses of 13 were off by 18%, and the densities of 18 by 19%, both mostly too small. The energies are unchecked. A second, harder search of 55 random layers found a packing over 0.1 eV lower for 3 of them, by up to 0.3 eV (16%). It moved their changes of work function, which depend strongly on the packing, by about 0.14 eV (12%) on average, and by up to 1.6 eV. Finer k-points moved 16 layers' energies by at most 0.02 eV (0.3% on average). The layer is a perfect crystal with at most three molecules in its cell, on a flat face. So small a cell can space the heads unevenly, which overstates a layer's crowding. A real layer has disordered chains, domains and pinholes, and may rebuild the face, as thiolates do on Cu, Ag and Au by binding adatoms. The search started from the stated form of the head, with acidic protons free to move, so another form may be lower. No barrier to forming the layer, or to its falling apart, was calculated. The energies leave out the entropy that a gas loses on binding, and any solvent, so they don't by themselves say which density forms. ", "face": {"name": "bare TiN(100)", "made": "The slab was cut from the bulk crystal, with 4 atomic layers. The lowest 2 are held at the bulk's places. It keeps the lattice constants of r²SCAN+rVV10, and was relaxed again in each layer's own cell."}, "molecule": {"formula": "C₆H₂F₅O₃P", "smiles": "OP(=O)(O)c1c(F)c(F)c(F)c(F)c1F", "R": "pentafluorophenyl"}, "equation": "R–PO(OH)₂ → RPO₃H* + ½ H₂", "notation": "* marks what is on the face, and a negative energy is downhill from the clean face and the gas. A tilt is from the face's normal, and the thickness runs from the clean face's highest atom to each molecule's highest, both other than H, and is averaged over the cell's molecules. The change of work function is that of the vacuum level over the face, against that under the slab.", "layers": [{"molecules_per_nm²": 3.74, "area_per_molecule_Å²": 26.8, "molecules_in_the_cell": 2, "k_points": "5×7", "energy_of_the_equation_per_molecule_eV": {"rev-vdW-DF2": -3.43, "r²SCAN+rVV10": -3.89, "optB88-vdW": -3.86, "BEEF-vdW": -2.89}, "energy_per_area_in_rev-vdW-DF2_eV_per_nm²": -12.8, "change_of_work_function_eV": {"rev-vdW-DF2": 1.73, "r²SCAN+rVV10": 1.84, "optB88-vdW": 1.78, "BEEF-vdW": 1.88}, "work_function_of_the_clean_slab_eV": {"rev-vdW-DF2": 3.19, "r²SCAN+rVV10": 2.8, "optB88-vdW": 3.2, "BEEF-vdW": 3.15}, "tilt_of_each_tail_degrees": [48, 48], "thickness_Å": 7.7, "each_molecule's_bonds_to_the_face_Å": ["O–Ti 2.03, O–Ti 2.15", "O–Ti 2.03, O–Ti 2.15"], "packings_relaxed_with_the_potential": 238, "DFT's_other_packings_above_it_eV_per_molecule": [0.15]}, {"molecules_per_nm²": 3.2, "area_per_molecule_Å²": 31.2, "molecules_in_the_cell": 2, "k_points": "5×6", "energy_of_the_equation_per_molecule_eV": {"rev-vdW-DF2": -3.44, "r²SCAN+rVV10": -3.85, "optB88-vdW": -3.83, "BEEF-vdW": -3.09}, "energy_per_area_in_rev-vdW-DF2_eV_per_nm²": -11.0, "change_of_work_function_eV": {"rev-vdW-DF2": 1.59, "r²SCAN+rVV10": 1.69, "optB88-vdW": 1.64, "BEEF-vdW": 1.73}, "work_function_of_the_clean_slab_eV": {"rev-vdW-DF2": 3.19, "r²SCAN+rVV10": 2.79, "optB88-vdW": 3.19, "BEEF-vdW": 3.15}, "tilt_of_each_tail_degrees": [42, 42], "thickness_Å": 7.9, "each_molecule's_bonds_to_the_face_Å": ["O–Ti 2.06, O–Ti 2.14", "O–Ti 2.06, O–Ti 2.14"], "packings_relaxed_with_the_potential": 240, "DFT's_other_packings_above_it_eV_per_molecule": [0.1, 0.19, 0.28]}, {"molecules_per_nm²": 2.8, "area_per_molecule_Å²": 35.7, "molecules_in_the_cell": 1, "k_points": "7×7", "energy_of_the_equation_per_molecule_eV": {"rev-vdW-DF2": -3.11, "r²SCAN+rVV10": -3.48, "optB88-vdW": -3.49, "BEEF-vdW": -2.92}, "energy_per_area_in_rev-vdW-DF2_eV_per_nm²": -8.7, "change_of_work_function_eV": {"rev-vdW-DF2": 0.96, "r²SCAN+rVV10": 1.04, "optB88-vdW": 1.0, "BEEF-vdW": 1.1}, "work_function_of_the_clean_slab_eV": {"rev-vdW-DF2": 3.2, "r²SCAN+rVV10": 2.8, "optB88-vdW": 3.2, "BEEF-vdW": 3.15}, "tilt_of_each_tail_degrees": [41], "thickness_Å": 7.3, "each_molecule's_bonds_to_the_face_Å": ["O–Ti 2.09, O–Ti 2.10"], "packings_relaxed_with_the_potential": 231, "DFT's_other_packings_above_it_eV_per_molecule": [0.0, 0.0]}], "between_the_densities": {"molecules_per_nm²_with_the_lowest_energy_per_molecule": {"rev-vdW-DF2": 3.2, "r²SCAN+rVV10": 3.74, "optB88-vdW": 3.74, "BEEF-vdW": 3.2}, "one_density_is_within_0.05_eV_of_the_lowest_in_every_method": true, "energy_of_each_added_molecule_eV": {"from 2.80 to 3.20 per nm²": {"rev-vdW-DF2": -5.8, "r²SCAN+rVV10": -6.4, "optB88-vdW": -6.2, "BEEF-vdW": -4.3}, "from 3.20 to 3.74 per nm²": {"rev-vdW-DF2": -3.3, "r²SCAN+rVV10": -4.2, "optB88-vdW": -4.1, "BEEF-vdW": -1.7}}, "note": "An added molecule's energy is a small difference between two layers, which magnifies their errors several times."}, "structure_of_one_layer": {"molecules_per_nm²": 3.74, "cell_Å": [[-1.657, 8.285, 0.0], [-5.799, -3.314, 0.0], [0.0, 0.0, 36.0]], "atoms_Å": ["Ti -0.41 2.07 1.00 held", "N -4.14 -0.83 1.00 held", "Ti -4.14 -0.83 3.11 held", "N -2.07 -0.41 3.11 held", "Ti -2.07 -0.41 5.23", "N -0.01 -0.00 5.25", "Ti -0.01 -0.00 7.36", "N -2.90 3.73 7.36", "Ti -4.56 1.24 1.00 held", "N -2.49 1.66 1.00 held", "Ti -2.49 1.66 3.11 held", "N -0.41 2.07 3.11 held", "Ti -0.40 2.07 5.22", "N -4.14 -0.82 5.26", "Ti -4.14 -0.82 7.36", "N -1.25 6.20 7.29", "Ti -1.24 6.21 1.00 held", "N -4.97 3.31 1.00 held", "Ti -4.97 3.31 3.11 held", "N -2.90 3.73 3.11 held", "Ti -2.90 3.73 5.23", "N -0.83 4.14 5.25", "Ti -0.84 4.14 7.36", "N -2.07 -0.41 7.36", "Ti -5.38 5.38 1.00 held", "N -3.31 5.80 1.00 held", "Ti -3.31 5.80 3.11 held", "N -1.24 6.21 3.11 held", "Ti -1.22 6.22 5.22", "N -4.96 3.32 5.26", "Ti -4.97 3.32 7.36", "N -0.42 2.06 7.29", "Ti -2.07 -0.41 1.00 held", "N 0.00 0.00 1.00 held", "Ti 0.00 0.00 3.11 held", "N -5.38 5.38 3.11 held", "Ti -5.40 5.38 5.23", "N -3.32 5.80 5.25", "Ti -3.31 5.80 7.25", "N -4.54 1.26 7.34", "Ti -2.90 3.73 1.00 held", "N -0.83 4.14 1.00 held", "Ti -0.83 4.14 3.11 held", "N -4.56 1.24 3.11 held", "Ti -4.58 1.24 5.23", "N -2.49 1.66 5.25", "Ti -2.48 1.66 7.25", "N -5.37 5.40 7.34", "O -4.36 -0.72 9.50", "P -5.36 0.19 10.24", "O -6.51 0.69 9.39", "O -4.61 1.38 10.93", "C -6.08 -0.79 11.59", "C -5.62 -0.78 12.91", "F -4.71 0.12 13.34", "C -6.10 -1.68 13.87", "F -5.65 -1.63 15.14", "C -7.03 -2.64 13.50", "F -7.46 -3.55 14.39", "C -7.51 -2.68 12.19", "F -8.33 -3.68 11.82", "C -7.07 -1.73 11.27", "F -7.64 -1.75 10.04", "H -4.72 2.24 10.38", "O -5.19 3.43 9.50", "P -6.19 4.33 10.24", "O -7.34 4.83 9.39", "O -5.44 5.52 10.93", "C -6.91 3.35 11.59", "C -6.45 3.36 12.91", "F -5.54 4.27 13.34", "C -6.93 2.47 13.87", "F -6.49 2.52 15.14", "C -7.86 1.50 13.50", "F -8.29 0.59 14.39", "C -8.34 1.46 12.19", "F -9.16 0.46 11.81", "C -7.90 2.41 11.27", "F -8.47 2.39 10.04", "H -5.55 6.38 10.38"]}, "run_times": ["rev-vdW-DF2 relaxation of a molecule in VASP, with the learned potential PET-MAD-S choosing the steps, 3 runs (17 atoms): 539 to 805 s each on 32 vCPUs (AMD EPYC).", "single points of a molecule in VASP, in rev-vdW-DF2, optB88-vdW, BEEF-vdW (17 atoms): 425 s on 32 vCPUs (AMD EPYC).", "single points of a molecule in VASP, in r²SCAN+rVV10 (17 atoms): 292 s on 32 vCPUs (AMD EPYC).", "rev-vdW-DF2 relaxation of a molecule in VASP, with the learned potential PET-MAD-S choosing the steps (2 atoms): 160 s on 8 vCPUs (AMD EPYC).", "single points of a molecule in VASP, in rev-vdW-DF2, optB88-vdW, BEEF-vdW (2 atoms): 206 s on 8 vCPUs (AMD EPYC).", "single points of a molecule in VASP, in r²SCAN+rVV10 (2 atoms): 183 s on 8 vCPUs (AMD EPYC).", "search over packings with the learned potential PET-MAD-S and D3, 15 runs (72 to 96 atoms): 307 to 678 s each on 32 vCPUs (AMD EPYC, Intel Xeon).", "rev-vdW-DF2 relaxation in VASP, with the learned potential PET-MAD-S choosing the steps, 9 runs (56 to 88 atoms): 2,126 to 4,760 s each on 32 vCPUs (AMD EPYC, Intel Xeon).", "rev-vdW-DF2 relaxation in VASP, with the learned potential PET-MAD-S choosing the steps, 10 runs (32 to 48 atoms): 1,006 to 4,826 s each on 16 vCPUs (AMD EPYC, Intel Xeon).", "single points in VASP, in rev-vdW-DF2, optB88-vdW, BEEF-vdW, 4 runs (56 to 88 atoms): 3,940 to 5,828 s each on 32 vCPUs (AMD EPYC).", "single points in VASP, in rev-vdW-DF2, optB88-vdW, BEEF-vdW, 6 runs (32 to 48 atoms): 2,733 to 4,031 s each on 16 vCPUs (AMD EPYC, Intel Xeon).", "single points in VASP, in r²SCAN+rVV10, 6 runs (32 to 88 atoms): 2,834 to 16,082 s each on 32 vCPUs (AMD EPYC, Intel Xeon).", "single points in VASP, in rev-vdW-DF2, with spin, 2 runs (80 to 88 atoms): 1,109 to 3,409 s each on 32 vCPUs (AMD EPYC).", "search over packings with the learned potential PET-MAD-S and D3, 7 runs (44 to 48 atoms): 164 to 341 s each on 16 vCPUs (AMD EPYC).", "single points in VASP, in rev-vdW-DF2, with spin (48 atoms): 1,651 s on 16 vCPUs (AMD EPYC)."]}